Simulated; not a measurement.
{"property": "how strain changes a point defect's energies", "host": "wurtzite AlN", "formula": "AlN", "defect": "S on a site of N paired with Zn on a site of Al", "symbol": "S_N–Zn_Al", "method": "Plane-wave PAW DFT, in a supercell of 300 sites with one k-point at Γ, Gaussian smearing of 0.01 eV and no symmetry, at 0 K and without vibrations, dispersion or spin–orbit coupling. Each charge starts from its own lowest site, structure and spin, which a search of many sites, rebonded shapes and random moves had found in r²SCAN and HSE06, without strain and with an older build. HSE06 relaxed the atoms to 0.005 eV/Å without strain, and to 0.01 at each strain of the series. DD-r²SCAN and r²SCAN each moved the atoms again, without strain. Each method has its own lattice and elastic constants, and its cutoff's middle is 510 eV in HSE06, 570 eV in DD-r²SCAN and 570 eV in r²SCAN. DD-r²SCAN is a dielectric-dependent global hybrid on r²SCAN, whose 23.6% of exact exchange is the inverse of r²SCAN's optical permittivity. G₀W₀ gives only the slope of the host's gap, on r²SCAN's orbitals and lattice and among 6×6×2 k-points, and warned that its gap or screening isn't converged. Each relaxed cell was searched for lower electronic states, with an open shell's net spin held. A strained one starts from the unstrained structure and magnetic order, so another form may come lower under strain. Dipoles come from the stress less the perfect supercell's, averaged over the defect's own symmetry. Charged formation energies have Kumagai and Oba's correction, with r²SCAN's static permittivity and its slope in the strain. Their dipoles take the band edge's own slope, in place of the program's estimated offset.", "known_error": "Against measurements, and as a share of their mean size, HSE06 missed the volumes of 12 dopants in Si, Ge, GaAs and diamond by 20% on average, the pressure shifts of 16 levels in Si, Ge, GaAs and InP by 19%, and the traceless dipoles of 6 defects in Si and diamond by 26%, with every clear sign right. Most of those levels' shifts are largely the band's own. No other host was checked, and so no oxide or nitride.", "definitions": "Strain and stress are positive in tension. The conventional cell's a lies along x and its b in the plane of x and y, and tensors are listed as xx, yy, zz, yz, xz and xy. The elastic dipole is minus the formation energy's slope in the strain, with the atoms' chemical potentials fixed. The relaxation volume is that energy's slope in the pressure, where 1 Å³ is 6.24 meV/GPa. It's the crystal's change of volume at a fixed number of sites. An atom's listed neighbours are only its nearest, and may leave out bonds that are over about a tenth longer. A charged defect's values depend on where its electrons go, and have the Fermi level tied to the valence band's top unless they name the conduction band. Where a strain splits either edge, dipoles and slopes take its mean, while the series takes the highest valence state and the lowest conduction one. Under biaxial strain the crystal is a film on the named plane with a free face, and under uniaxial stress a bar along the named direction with free sides, both by linear elasticity. Slopes are for the printed orientation under each equivalent plane or direction. The series takes at each sign the one that lowers the energy most, as if the defect could turn. Each charge is oriented and turned by itself, so the difference of two charges' printed slopes needn't be a level's. The values hold only for the printed form and its copies under the host's symmetry. Any form on an unlike site or along an unlike bond (basal instead of along c, or the reverse) wasn't strained, though it can lie close in energy and have slopes of the other sign.", "notes": [], "host_crystal": {"space_group": "P6_3mc", "a_b_c_Å": {"HSE06": [3.105, 3.105, 4.968], "DD-r²SCAN": [3.094, 3.094, 4.951], "r²SCAN": [3.107, 3.107, 4.979]}, "volume_per_atom_Å3": {"HSE06": 10.37, "DD-r²SCAN": 10.26, "r²SCAN": 10.41}, "bulk_modulus_GPa": {"HSE06": 212, "DD-r²SCAN": 220, "r²SCAN": 210}, "elastic_constants_in_HSE06_GPa": {"C11": 406, "C12": 140, "C13": 110, "C33": 381, "C44": 123, "C66": 133}, "band_gap_eV": {"HSE06": 5.62, "DD-r²SCAN": 6.79, "r²SCAN": 4.91}, "gap_under_pressure_meV_per_GPa": {"HSE06": 43.7, "DD-r²SCAN": 43.8, "r²SCAN": 42.1, "G₀W₀": 47.5}, "dipole_to_add_per_unit_charge_for_the_conduction_band_in_HSE06_eV": [12.2, 12.2, 4.4, 0.0, 0.0, 0.0]}, "states": [{"charge": 1, "net_spin_μB": 1, "structure_in_HSE06": {"point_group_within_0.04_Å": "m", "in_words": "One S has 3 Al at 2.19 to 2.27 Å and 1 Zn at 2.23 Å, and lies on a site of N, which in the perfect crystal has 4 neighbours at a mean 1.89 Å. One Zn has 2 N at 1.91 Å, 1 N at 2.14 Å and 1 S at 2.23 Å, and lies 0.38 Å from a site of Al, which in the perfect crystal has 4 neighbours at a mean 1.89 Å. The host's other largest moves are Al by 0.36 Å, Al by 0.30 Å and Al by 0.30 Å. The largest moments, in μB, are 0.50 on N.", "nearest_atoms_Å": ["Zn 0.93 0.54 0.29", "S -0.93 -0.54 -0.28", "N 2.32 -0.62 -0.33", "N 0.62 2.32 -0.33", "N 0.61 0.35 2.39", "Al -0.94 -2.62 0.39", "Al -2.74 0.49 0.39", "Al -0.93 -0.54 -2.55"]}, "Bader_charges_and_volumes_in_HSE06": "S -1.54 e and 22.2 Å³; Zn +1.06 e and 10.0 Å³; the perfect host's Al +2.48 e and 3.7 Å³; the perfect host's N -2.48 e and 17.0 Å³", "elastic_dipole_eV": {"HSE06": [18.7, 19.5, 22.0, -1.0, -1.7, -0.7], "DD-r²SCAN": [19.4, 20.4, 23.1, -1.2, -2.0, -0.8], "r²SCAN": [17.9, 18.9, 20.8, -0.1, -0.2, -0.9]}, "relaxation_volume_Å3": {"HSE06": 15.3, "DD-r²SCAN": 15.4, "r²SCAN": 14.7}, "relaxation_volume_with_the_Fermi_level_at_the_conduction_band_Å3": {"HSE06": 22.3, "DD-r²SCAN": 22.4, "r²SCAN": 21.5}, "slopes_of_the_formation_energy": {"meV_per_%_of_biaxial_strain": {"(0 0 1)": {"HSE06": -255, "DD-r²SCAN": -267, "r²SCAN": -253}}, "meV_per_%_of_strain_under_uniaxial_stress": {"[1 0 0], [1 1 0]": {"HSE06": -85, "DD-r²SCAN": -89, "r²SCAN": -84}, "[0 1 0]": {"HSE06": -101, "DD-r²SCAN": -107, "r²SCAN": -103}}}}, {"charge": 0, "net_spin_μB": 0, "structure_in_HSE06": {"point_group_within_0.1_Å": "m", "in_words": "One S has 3 Al at 2.18 to 2.23 Å and 1 Zn at 2.25 Å, and lies on a site of N, which in the perfect crystal has 4 neighbours at a mean 1.89 Å. One Zn has 3 N at 1.97 to 1.98 Å and 1 S at 2.25 Å, and lies 0.36 Å from a site of Al, which in the perfect crystal has 4 neighbours at a mean 1.89 Å. The host's other largest moves are Al by 0.38 Å.", "nearest_atoms_Å": ["Zn 0.92 0.53 0.39", "S -0.92 -0.53 -0.38", "N 2.33 -0.60 -0.39", "N 0.64 2.31 -0.39", "N 0.64 0.37 2.34", "Al -0.92 -2.59 0.35", "Al -2.70 0.49 0.35", "Al -0.92 -0.53 -2.61"]}, "Bader_charges_and_volumes_in_HSE06": "S -1.59 e and 22.2 Å³; Zn +1.05 e and 9.9 Å³", "elastic_dipole_eV": {"HSE06": [19.4, 20.0, 19.6, -0.3, -0.6, -0.5], "DD-r²SCAN": [20.0, 20.7, 20.2, -0.4, -0.6, -0.6], "r²SCAN": [19.0, 19.6, 19.4, -0.3, -0.6, -0.5]}, "relaxation_volume_Å3": {"HSE06": 14.9, "DD-r²SCAN": 14.8, "r²SCAN": 14.8}, "slopes_of_the_formation_energy": {"meV_per_%_of_biaxial_strain": {"(0 0 1)": {"HSE06": -281, "DD-r²SCAN": -292, "r²SCAN": -279}}, "meV_per_%_of_strain_under_uniaxial_stress": {"[1 0 0], [1 1 0]": {"HSE06": -96, "DD-r²SCAN": -100, "r²SCAN": -96}, "[0 1 0]": {"HSE06": -108, "DD-r²SCAN": -113, "r²SCAN": -107}}}}], "levels": [{"transition": "(+1/0)", "above_the_valence_band_eV": {"HSE06": 0.34, "DD-r²SCAN": 0.81, "r²SCAN": 0.06}, "growth_of_its_distance_from_the_valence_band_meV_per_GPa": {"HSE06": -2, "DD-r²SCAN": -4, "r²SCAN": 0}, "growth_of_its_distance_from_the_conduction_band_meV_per_GPa": {"HSE06": 46, "DD-r²SCAN": 48, "r²SCAN": 42}}], "agreement_of_the_methods": "Each of the defect's volumes and slopes has 3 methods. Of the 10 that aren't close to zero, they agree on every sign, and their range is a median 5% of the largest size.", "series_in_HSE06": {"hydrostatic_pressure": {"volume_change_%": [-1.5, 0.0, 1.5], "pressure_GPa": [3.27, 0.0, -3.08], "band_gap_eV": [5.761, 5.623, 5.485], "charge_+1": {"change_in_formation_energy_meV": [305, 0, -300], "the_same_at_the_conduction_band_meV": [444, 0, -437], "mean_distance_from_S_to_its_3_nearest_Al_Å": [2.208, 2.217, 2.227], "mean_distance_from_Zn_to_its_2_nearest_N_Å": [1.903, 1.91, 1.916]}, "charge_0": {"change_in_formation_energy_meV": [298, 0, -292], "mean_distance_from_S_to_its_3_nearest_Al_Å": [2.19, 2.199, 2.208], "mean_distance_from_Zn_to_its_3_nearest_N_Å": [1.961, 1.971, 1.981]}, "(+1/0)_above_the_valence_band_eV": [0.333, 0.34, 0.348]}, "biaxial_strain_on_(0 0 1)": {"strain_%": [-2.0, -1.0, 0.0, 1.0, 2.0], "stress_GPa": [-10.51, -5.05, 0.0, 4.65, 8.92], "volume_change_per_unit_strain": 1.42, "band_gap_eV": [6.014, 5.84, 5.623, 5.405, 5.189], "rise_of_the_valence_top_beyond_its_mean_slope_meV": [28, -2, 0, -4, -15], "charge_+1": {"change_in_formation_energy_meV": [541, 253, 0, -256, -514], "the_same_at_the_conduction_band_meV": [932, 471, 0, -474, -948], "mean_distance_from_S_to_its_3_nearest_Al_Å": [2.196, 2.206, 2.217, 2.229, 2.241], "mean_distance_from_Zn_to_its_2_nearest_N_Å": [1.898, 1.903, 1.91, 1.917, 1.925]}, "charge_0": {"change_in_formation_energy_meV": [558, 280, 0, -280, -561], "mean_distance_from_S_to_its_3_nearest_Al_Å": [2.179, 2.189, 2.199, 2.21, 2.221], "mean_distance_from_Zn_to_its_3_nearest_N_Å": [1.953, 1.962, 1.971, 1.981, 1.99]}, "(+1/0)_above_the_valence_band_eV": [0.358, 0.367, 0.34, 0.316, 0.294]}, "uniaxial_stress_along_[1 0 0]_unless_another_is_named": {"strain_%": [-1.0, 0.0, 1.0], "stress_GPa": [-3.53, 0.0, 3.35], "volume_change_per_unit_strain": 0.51, "band_gap_eV": [5.698, 5.623, 5.544], "charge_+1": {"direction": ["[1 0 0]", null, "[0 1 0]"], "change_in_formation_energy_meV": [83, 0, -103], "the_same_at_the_conduction_band_meV": [159, 0, -181], "mean_distance_from_S_to_its_3_nearest_Al_Å": [2.214, 2.217, 2.222], "mean_distance_from_Zn_to_its_2_nearest_N_Å": [1.908, 1.91, 1.914]}, "charge_0": {"direction": ["[1 0 0]", null, "[0 1 0]"], "change_in_formation_energy_meV": [94, 0, -109], "mean_distance_from_S_to_its_3_nearest_Al_Å": [2.196, 2.199, 2.204], "mean_distance_from_Zn_to_its_3_nearest_N_Å": [1.969, 1.971, 1.976]}, "(+1/0)_above_the_valence_band_eV": [0.351, 0.34, 0.334]}}, "run_times": ["HSE06 relaxation and search for lower states of the perfect supercell, in the DFT code (300 atoms): 30 s on one H100.", "HSE06 relaxation and search for lower states, in the DFT code, 2 runs (300 atoms): 36 s each on one H100.", "HSE06 relaxations and searches for lower states under strain of the perfect supercell, in the DFT code, 4 runs (300 atoms): 50 to 97 s each on one H200.", "HSE06 relaxations and searches for lower states under strain, in the DFT code, 2 runs (300 atoms): 202 to 210 s each on one H100.", "DD-r²SCAN relaxation and search for lower states of the perfect supercell, in the DFT code (300 atoms): 43 s on one H200.", "DD-r²SCAN relaxation and search for lower states, in the DFT code, 2 runs (300 atoms): 44 to 49 s each on one H100.", "r²SCAN relaxation and search for lower states of the perfect supercell, in the DFT code (300 atoms): 66 s on 16 vCPUs (AMD EPYC).", "r²SCAN relaxation and search for lower states, in the DFT code, 2 runs (300 atoms): 158 to 234 s each on 16 vCPUs (Intel Xeon 6975P-C)."]}